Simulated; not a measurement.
{"formula": "FrGd2CuS4", "space_group": "Cmcm", "property": "band gap", "method": {"name": "HSE06, without phonons or spin–orbit coupling, but for the values that name the coupling", "program": "dft", "known_error": "In our tests on 80 compounds of Cu or Ag, HSE06 missed the measured gap by 0.35 eV on average, and was usually too narrow."}, "notes": ["That is with the moments along c, and is only an estimate, since a magnet's band edges may be other states in the two methods.", "Coordinates of k are in the reciprocal axes of the conventional cell.", "The remaining notes are on the crystal's structure and ground state.", "Nearly all the compounds of Fr from which the hull is built are copies of like elements' compounds, so a missing competing phase is likelier than usual.", "r²SCAN+rVV10 can choose the wrong magnetic order, or give one to a crystal that really has none."], "structure": {"cell": {"a": 4.027, "b": 14.223, "c": 13.885}, "sites": [["Fr", "4c", 0, 0.1037, 0.25], ["Gd", "8f", 0, 0.3658, 0.0599], ["Cu", "4c", 0, 0.8296, 0.25], ["S", "4a", 0, 0, 0], ["S", "4c", 0, 0.413, 0.25], ["S", "8f", 0, 0.2553, 0.6062]], "relaxed_in": "r²SCAN+rVV10", "starting_structure": "a guess, made by putting other elements into another crystal's structure, with its cell estimated from like compounds, by learned potentials and a fit to DFT's volumes"}, "values": {"band_gap_eV": 1.88, "gap_type": "indirect, but nearly direct", "valence_top_at": "zone-boundary point k = (0, 1, 0.5)", "conduction_bottom_at": "zone-boundary point k = (0, 1, 0)", "least_direct_gap_eV": 1.91, "least_direct_gap_at": "zone-boundary point k = (0, 1, 0)", "band_gap_with_spin_orbit_eV": 1.87}, "ground_state": {"method": "r²SCAN+rVV10", "program": "dft", "energy_above_hull_meV_per_atom": 0, "band_gap_eV": 1.15, "band_gap_with_spin_orbit_eV": 1.14, "magnetic_order": "antiferromagnetic"}, "notes_on_the_results": {"notes": ["At their nearest, the two edges' k-points lie 0.23 Å⁻¹ apart.", "The gap with spin–orbit coupling is HSE06's, less the 0.01 eV that the coupling takes from the gap in r²SCAN+rVV10 on this structure."]}, "run_times": {"this_property": ["HSE06 single point with band energies (16 atoms, 12 k-points, bands at 3 k-points, spin-polarised): 60 s on 32 vCPUs (Intel Xeon)."]}}